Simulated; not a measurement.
{"formula": "Rb4NaAt5", "space_group": "R-3m", "property": "Bader charges", "method": {"name": "r²SCAN+rVV10, with Bader's analysis of the density", "program": "our DFT code", "known_error": "In our tests on over 100 crystals, our DFT code's and VASP's mean charges of an element differed by 0.01 e in the median, and by about 0.3 e at most, in perchlorates, where our DFT code's match a calculation with all the electrons."}, "notes": ["A Bader charge is not an oxidation state: in a salt it's usually smaller, and in an alloy it also counts how the atoms share the space.", "Our own script averages the atoms' charges, and gives any maximum of the density on a bond between two like atoms of a non-metal or metalloid to those atoms.", "The values leave out spin–orbit coupling.", "The remaining notes are on the crystal's structure and ground state.", "Nearly all the compounds of At from which the hull is built are copies of like elements' compounds, so a missing competing phase is likelier than usual.", "Spin–orbit coupling, left out unless a result names it, is strong in At. In our r²SCAN tests it raised four astatides' formation energies by 0.2 eV per At atom, lowered KAtF₄'s by as much, and narrowed the astatides' gaps by up to 0.9 eV.", "The gap in r²SCAN+rVV10 is typically 20 to 30% too narrow, by our tests.", "With spin–orbit coupling a gap in r²SCAN+rVV10 is usually too narrow, so it needn't be nearer the real one than the gap without."], "structure": {"cell": {"a": 5.119, "c": 64.138}, "sites": [["Rb", "6c", 0, 0, 0.2016], ["Rb", "6c", 0, 0, 0.3951], ["Na", "3a", 0, 0, 0], ["At", "3b", 0, 0, 0.5], ["At", "6c", 0, 0, 0.0967], ["At", "6c", 0, 0, 0.3067]], "relaxed_in": "r²SCAN+rVV10", "starting_structure": "a guess, made by putting other elements into another crystal's structure, with its cell estimated from like compounds, by learned potentials and a fit to DFT's volumes"}, "values": {"mean_charges_e": {"Rb": 0.8, "Na": 0.87, "At": -0.82}, "mean_basin_volumes_Å3": {"Rb": 31.0, "Na": 11.5, "At": 69.2}}, "ground_state": {"method": "r²SCAN+rVV10", "program": "our DFT code", "energy_above_hull_meV_per_atom": 12, "magnetic_order": "none"}, "run_times": {"this_property": ["Our DFT code, r²SCAN+rVV10 single point with Bader charges (10 atoms, 100 k-points): 24 s on 4 vCPUs (AMD EPYC)."]}}